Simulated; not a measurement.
{"series": "Adsorption of ethyl compounds, EtX, on Si₀.₅Ge₀.₅(100)-(2×1), with one H on each dimer atom, beyond DFT", "what_changes": "the head group X", "about": "These values are gathered from the members' own records, and the series may have further members that aren't given here. A pair of members is compared in the methods that have both. The methods disagree on it if two put it in opposite orders, each by more than any stated margin, and it's otherwise too close to tell if one is within that margin. Signs are counted likewise. A percentage is null where the mean size is within the margin. Agreement between methods doesn't show that they're right.", "quantities": [{"quantity": "adsorption energy, in eV", "methods_and_checks": ["Plane-wave PAW DFT, with one adsorbate in a periodic slab's cell. A learned potential proposed the poses, r²SCAN+rVV10 relaxed the best, and the other functionals took its lowest structure, which they relaxed again on metals and left as it was elsewhere, so another form may be lower in them. Each value is for the lowest structure found in which the adsorbate stays whole, counted from the clean slab and the free adsorbate, and is negative for binding. A member that reacted in every start, or in effect in its lowest structure, is missing. Reactions weren't searched for and no barrier was calculated, so a member with no remark on a lower product may be only metastable too. Members can also differ in their cell, as each one's coverage shows, and unlike surfaces in their slab's thickness and in how fully they're ended. The methods beyond DFT are single points on r²SCAN+rVV10's structures. The RPA takes the whole slab and PBEsol's orbitals, and rSE adds renormalised single excitations. A CCSD(T)-corrected value is RPA+rSE's on the slab, or failing that r²SCAN+rVV10's, plus CCSD(T)'s difference from it on a capped cluster."], "members": [{"member": "EtOH", "note": "0.8 per nm²; no bond to the surface; in r²SCAN+rVV10 its class is unchecked against measurements; in RPA+rSE its class is unchecked against measurements", "RPA+rSE": -0.37, "RPA": -0.25, "r²SCAN+rVV10": -0.35, "rev-vdW-DF2": -0.31, "RPBE-D3": -0.29, "HSE06-D3": -0.35, "ωB97M-V": -0.41}, {"member": "EtSH", "note": "0.8 per nm²; no bond to the surface; in r²SCAN+rVV10 its class is unchecked against measurements; in RPA+rSE its class is unchecked against measurements", "RPA+rSE": -0.3, "RPA": -0.23, "r²SCAN+rVV10": -0.28, "rev-vdW-DF2": -0.27, "RPBE-D3": -0.27, "HSE06-D3": -0.38, "ωB97M-V": -0.35}], "agreement": {"margin": 0.05, "all methods": {"on_each_member's_sign": {"agree": 2, "disagree": 0}, "on_each_pair's_order": {"agree": 0, "disagree": 0, "too_close_to_tell": 1}}, "RPA against RPA+rSE": {"on_each_member's_sign": {"agree": 2, "disagree": 0}, "on_each_pair's_order": {"agree": 0, "disagree": 0, "too_close_to_tell": 1}, "mean_difference": 0.095, "mean_absolute_difference_as_percent_of_the_mean_size": 28.4, "mean_absolute_difference_in_changes_between_members_as_percent_of_their_mean_size": 71.4}, "r²SCAN+rVV10 against RPA+rSE": {"on_each_member's_sign": {"agree": 2, "disagree": 0}, "on_each_pair's_order": {"agree": 1, "disagree": 0}, "mean_difference": 0.02, "mean_absolute_difference_as_percent_of_the_mean_size": 6.0, "mean_absolute_difference_in_changes_between_members_as_percent_of_their_mean_size": 0.0}, "rev-vdW-DF2 against RPA+rSE": {"on_each_member's_sign": {"agree": 2, "disagree": 0}, "on_each_pair's_order": {"agree": 0, "disagree": 0, "too_close_to_tell": 1}, "mean_difference": 0.045, "mean_absolute_difference_as_percent_of_the_mean_size": 13.4, "mean_absolute_difference_in_changes_between_members_as_percent_of_their_mean_size": 42.9}, "RPBE-D3 against RPA+rSE": {"on_each_member's_sign": {"agree": 2, "disagree": 0}, "on_each_pair's_order": {"agree": 0, "disagree": 0, "too_close_to_tell": 1}, "mean_difference": 0.055, "mean_absolute_difference_as_percent_of_the_mean_size": 16.4, "mean_absolute_difference_in_changes_between_members_as_percent_of_their_mean_size": 71.4}, "HSE06-D3 against RPA+rSE": {"on_each_member's_sign": {"agree": 2, "disagree": 0}, "on_each_pair's_order": {"agree": 0, "disagree": 0, "too_close_to_tell": 1}, "mean_difference": -0.03, "mean_absolute_difference_as_percent_of_the_mean_size": 14.9, "mean_absolute_difference_in_changes_between_members_as_percent_of_their_mean_size": 142.9}, "ωB97M-V against RPA+rSE": {"on_each_member's_sign": {"agree": 2, "disagree": 0}, "on_each_pair's_order": {"agree": 1, "disagree": 0}, "mean_difference": -0.045, "mean_absolute_difference_as_percent_of_the_mean_size": 13.4, "mean_absolute_difference_in_changes_between_members_as_percent_of_their_mean_size": 14.3}}}]}